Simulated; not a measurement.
{"title": "Ordered monolayers of R–Si(OH)₃ (R = octyl) on 4H-SiC(0001), with one OH on each top Si atom", "method": "Plane-wave PAW DFT in VASP 6.6.1, at 0 K with no vibrations. rev-vdW-DF2 relaxed the structures, and r²SCAN+rVV10, optB88-vdW and BEEF-vdW are single points on those. The three vdW-DFs use VASP's recommended PAW datasets at 500 eV, and r²SCAN+rVV10 harder ones at 600 eV. The single points have real-space projectors, a dipole correction and on a metal a finer mesh of k-points than the relaxations. Smearing is Gaussian, of 0.15 eV on a metal and otherwise 0.03, and energies are extrapolated to none. At each density, rigid molecules with extended chains were packed from random starts, the learned potential PET-MAD-S with D3 relaxed and varied the best of those, and DFT relaxed the lowest few. The free molecule is the lowest of up to four conformers, with its chain extended.", "known_errors": "This kind of calculation missed our marks against measured monolayers, each of which was compared at its measured density, or else at the one with the lowest energy per molecule. For 33 layers the change of work function was off by 0.5 to 0.6 eV (69 to 87%, by the functional), mostly too negative, which is about as poor as guessing one value. Only 8 of those were measured from a clean face, and there rev-vdW-DF2 was off by 0.4 eV (56%). The tilts of 22 were off by 23° (109%), mostly too large. The thicknesses of 13 were off by 18%, and the densities of 18 by 19%, both mostly too small. The energies are unchecked. A second, harder search of 55 random layers found a packing over 0.1 eV lower for 3 of them, by up to 0.3 eV (16%). It moved their changes of work function, which depend strongly on the packing, by about 0.14 eV (12%) on average, and by up to 1.6 eV. Finer k-points moved 16 layers' energies by at most 0.02 eV (0.3% on average). The layer is a perfect crystal with at most three molecules in its cell, on a flat face. So small a cell can space the heads unevenly, which overstates a layer's crowding. A real layer has disordered chains, domains and pinholes, and may rebuild the face, as thiolates do on Cu, Ag and Au by binding adatoms. The search started from the stated form of the head, with acidic protons free to move, so another form may be lower. No barrier to forming the layer, or to its falling apart, was calculated. The energies leave out the entropy that a gas loses on binding, and any solvent, so they don't by themselves say which density forms. Its silanols aren't condensed with each other, as a real silane layer's partly are.", "face": {"name": "4H-SiC(0001), with one OH on each top Si atom", "made": "The slab was cut from the bulk crystal, with 4 bilayers and an H-capped back. The lowest bilayer and its H are held. The best arrangements from annealing with the learned potential PET-MAD-S were at most 0.01 eV lower in DFT. It keeps the lattice constants of r²SCAN+rVV10, and was relaxed again in each layer's own cell.", "reference": "In some cells the clean face takes another form, which in rev-vdW-DF2 lowers its energy by 0.17 eV per nm², and changes its work function by +0.25 eV. The energies and changes of work function all count from that form, whose gain per area and vacuum level are from runs in one such cell.", "caveat": "The full, ordered layer is an idealised ending. It ends on a hexagonally stacked bilayer, which is one of this polytype's two sorts of terrace."}, "molecule": {"formula": "C₈H₂₀O₃Si", "smiles": "O[Si](O)(O)CCCCCCCC", "R": "octyl"}, "equation": "O–H* + R–Si(OH)₃ → O–Si(OH)₂R* + H₂O", "notation": "* marks what is on the face, and a negative energy is downhill from the clean face and the gas. A tilt is from the face's normal, and the thickness runs from the clean face's highest atom to each molecule's highest, both other than H, and is averaged over the cell's molecules. The change of work function is that of the vacuum level over the face, against that under the slab. It leaves out band bending.", "layers": [{"molecules_per_nm²": 4.88, "area_per_molecule_Å²": 20.5, "molecules_in_the_cell": 2, "k_points": "2×3", "energy_of_the_equation_per_molecule_eV": {"rev-vdW-DF2": -0.39, "r²SCAN+rVV10": -0.43, "optB88-vdW": -0.75, "BEEF-vdW": 0.3}, "energy_per_area_in_rev-vdW-DF2_eV_per_nm²": -1.9, "tilt_of_each_tail_degrees": [32, 26], "thickness_Å": 11.0, "gauche_bonds_within_the_cell's_tails": 0, "each_molecule's_bonds_to_the_face_Å": ["Si–O 1.65", "Si–O 1.74"], "packings_relaxed_with_the_potential": 80, "DFT's_other_packings_above_it_eV_per_molecule": [0.05, 0.1]}, {"molecules_per_nm²": 4.07, "area_per_molecule_Å²": 24.6, "molecules_in_the_cell": 1, "k_points": "4×4", "energy_of_the_equation_per_molecule_eV": {"rev-vdW-DF2": -0.92, "r²SCAN+rVV10": -1.01, "optB88-vdW": -1.3, "BEEF-vdW": -0.43}, "energy_per_area_in_rev-vdW-DF2_eV_per_nm²": -3.8, "tilt_of_each_tail_degrees": [40], "thickness_Å": 9.7, "gauche_bonds_within_the_cell's_tails": 0, "each_molecule's_bonds_to_the_face_Å": ["Si–O 1.65"], "packings_relaxed_with_the_potential": 77, "DFT's_other_packings_above_it_eV_per_molecule": [0.01, 0.01]}, {"molecules_per_nm²": 3.49, "area_per_molecule_Å²": 28.7, "molecules_in_the_cell": 2, "k_points": "2×3", "energy_of_the_equation_per_molecule_eV": {"rev-vdW-DF2": -0.92, "r²SCAN+rVV10": -0.93, "optB88-vdW": -1.25, "BEEF-vdW": -0.51}, "energy_per_area_in_rev-vdW-DF2_eV_per_nm²": -3.2, "tilt_of_each_tail_degrees": [38, 42], "thickness_Å": 9.7, "gauche_bonds_within_the_cell's_tails": 0, "each_molecule's_bonds_to_the_face_Å": ["Si–O 1.66", "Si–O 1.65"], "packings_relaxed_with_the_potential": 80, "DFT's_other_packings_above_it_eV_per_molecule": [0.02, 0.05]}], "between_the_densities": {"molecules_per_nm²_with_the_lowest_energy_per_molecule": {"rev-vdW-DF2": 3.49, "r²SCAN+rVV10": 4.07, "optB88-vdW": 4.07, "BEEF-vdW": 3.49}, "one_density_is_within_0.05_eV_of_the_lowest_in_every_method": false, "energy_of_each_added_molecule_eV": {"from 3.49 to 4.07 per nm²": {"rev-vdW-DF2": -0.9, "r²SCAN+rVV10": -1.5, "optB88-vdW": -1.6, "BEEF-vdW": 0.1}, "from 4.07 to 4.88 per nm²": {"rev-vdW-DF2": 2.3, "r²SCAN+rVV10": 2.4, "optB88-vdW": 2.1, "BEEF-vdW": 3.9}}, "note": "An added molecule's energy is a small difference between two layers, which magnifies their errors several times."}, "structure_of_one_layer": {"molecules_per_nm²": 4.07, "cell_Å": [[-2.663, -4.612, 0.0], [2.663, -4.612, 0.0], [0.0, 0.0, 42.0]], "atoms_Å": ["C 0.00 -6.15 2.10 held", "H 0.00 -6.15 1.00 held", "Si 0.89 -4.61 2.73 held", "C 0.89 -4.61 4.63", "Si 0.00 -6.15 5.26", "C 0.00 -6.15 7.16", "Si -0.88 -1.54 7.80", "C -0.88 -1.54 9.71", "Si -0.01 -6.16 10.27", "O -0.11 -6.23 11.93", "H -0.26 -7.19 12.19", "C 0.00 -3.08 2.10 held", "H 0.00 -3.07 1.00 held", "Si 0.89 -1.54 2.73 held", "C 0.89 -1.54 4.62", "Si -0.00 -3.07 5.26", "C -0.00 -3.07 7.15", "Si -0.90 -7.69 7.78", "C -0.90 -7.69 9.67", "Si 0.01 -3.08 10.34", "O 0.04 -3.09 11.99", "C 0.00 -0.00 2.10 held", "H 0.00 0.00 1.00 held", "Si -1.78 -3.08 2.73 held", "C -1.78 -3.07 4.62", "Si 0.00 -0.00 5.26", "C -2.66 -4.61 7.15", "Si -0.89 -4.61 7.79", "C -0.88 -4.61 9.70", "Si -2.66 -4.60 10.31", "O -2.76 -4.41 11.95", "H 3.24 -4.70 12.63", "Si -0.17 -3.07 13.63", "O -1.05 -1.73 13.95", "O -1.10 -4.41 14.01", "C 1.32 -3.10 14.73", "C 1.06 -2.43 16.10", "C 2.35 -2.28 16.91", "C 2.22 -1.35 18.11", "C 3.55 -1.13 18.84", "C 3.50 -0.07 19.94", "C 4.84 0.13 20.64", "C 4.81 1.21 21.71", "H -1.51 -1.38 13.14", "H -0.60 -5.20 14.29", "H 2.18 -2.60 14.26", "H 1.65 -4.14 14.87", "H 0.62 -1.42 15.95", "H 0.31 -3.00 16.67", "H 2.70 -3.28 17.25", "H 3.15 -1.90 16.25", "H 1.46 -1.73 18.82", "H 1.84 -0.37 17.76", "H 3.90 -2.09 19.27", "H 4.32 -0.83 18.10", "H 2.73 -0.34 20.69", "H 3.17 0.89 19.50", "H 5.61 0.37 19.88", "H 5.16 -0.83 21.09", "H 5.80 1.35 22.18", "H 4.09 0.97 22.51", "H 4.51 2.18 21.28"]}, "run_times": ["rev-vdW-DF2 relaxation of a molecule in VASP, with the learned potential PET-MAD-S choosing the steps (32 atoms): 605 s on 32 vCPUs (AMD EPYC).", "single points of a molecule in VASP, in rev-vdW-DF2, optB88-vdW, BEEF-vdW (32 atoms): 441 s on 32 vCPUs (AMD EPYC).", "single points of a molecule in VASP, in r²SCAN+rVV10 (32 atoms): 290 s on 32 vCPUs (AMD EPYC).", "rev-vdW-DF2 relaxation of a molecule in VASP, with the learned potential PET-MAD-S choosing the steps (3 atoms): 206 s on 8 vCPUs (AMD EPYC).", "single points of a molecule in VASP, in rev-vdW-DF2, optB88-vdW, BEEF-vdW (3 atoms): 410 s on 8 vCPUs (AMD EPYC).", "single points of a molecule in VASP, in r²SCAN+rVV10 (3 atoms): 295 s on 8 vCPUs (AMD EPYC).", "search over packings with the learned potential PET-MAD-S and D3, 2 runs (113 to 135 atoms): 701 to 934 s each on 32 vCPUs (AMD EPYC, Intel Xeon).", "rev-vdW-DF2 relaxation in VASP, with the learned potential PET-MAD-S choosing the steps, 13 runs (55 to 135 atoms): 222 to 876 s each on 32 vCPUs (AMD EPYC, Intel Xeon).", "single points in VASP, in rev-vdW-DF2, optB88-vdW, BEEF-vdW, 5 runs (55 to 135 atoms): 219 to 520 s each on 32 vCPUs (AMD EPYC, Intel Xeon).", "single points in VASP, in r²SCAN+rVV10, 6 runs (33 to 135 atoms): 235 to 1,180 s each on 32 vCPUs (AMD EPYC, Intel Xeon).", "single points in VASP, in rev-vdW-DF2, with spin, 3 runs (62 to 135 atoms): 262 to 1,410 s each on 32 vCPUs (AMD EPYC, Intel Xeon).", "search over packings with the learned potential PET-MAD-S and D3 (62 atoms): 647 s on 16 vCPUs (AMD EPYC).", "rev-vdW-DF2 relaxation in VASP, with the learned potential PET-MAD-S choosing the steps, 2 runs (33 atoms): 314 to 719 s each on 16 vCPUs (AMD EPYC, Intel Xeon).", "single points in VASP, in rev-vdW-DF2, optB88-vdW, BEEF-vdW (33 atoms): 600 s on 16 vCPUs (AMD EPYC)."]}